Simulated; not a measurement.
{"series": "The ideal strength of wurtzite GaN in tension along [0 0 0 1], by its share of Al on Ga sites", "what_changes": "the guest's share, in an ordered cell", "about": "These values are gathered from the members' own records, and the series may have further members that aren't given here. A pair of members is compared in the methods that have both. The methods disagree on it if two put it in opposite orders, each by more than any stated margin, and it's otherwise too close to tell if one is within that margin. Signs are counted likewise. A percentage is null where the mean size is within the margin. Agreement between methods doesn't show that they're right.", "quantities": [{"quantity": "the peak stress, in GPa", "methods_and_checks": ["The ideal strength is the first peak of the true stress against the engineering strain, along a path that keeps the cell's periodicity and the symmetry that the load leaves. It is an upper bound for a crystal with no defects, and real ones usually fail far below it. But where a guest's first peak comes at under 65% of the strain of the pure host's, its path is followed on, and a clearly higher peak is given in its place, unless the cell keeps a strain of over 5% along the load, or a change in energy of over 0.2 eV, once it's unloaded from there. Each functional followed its own path in VASP 6.6.1 (a patched build), but any value of HSE06's is an estimate from a single point. Earlier instabilities were tested only in the pure host. Values of this sort haven't been checked against measurements."], "members": [{"member": "1 of 8 Ga sites", "r2SCAN": 35.4, "PBEsol": 34.5, "RPBE": 27.1, "HSE06": 35.7}, {"member": "1 of 6 Ga sites", "r2SCAN": 35.8, "PBEsol": 34.7, "RPBE": 27.5, "HSE06": 36.1}, {"member": "1 of 4 Ga sites", "r2SCAN": 36.4, "PBEsol": 35.3, "RPBE": 28.1, "HSE06": 36.7}, {"member": "1 of 2 Ga sites", "r2SCAN": 38.1, "PBEsol": 37.1, "RPBE": 30.3, "HSE06": 38.4}], "agreement": {"margin": 0.2, "all methods": {"on_each_member's_sign": {"agree": 4, "disagree": 0}, "on_each_pair's_order": {"agree": 5, "disagree": 0, "too_close_to_tell": 1}}, "PBEsol against r2SCAN": {"on_each_member's_sign": {"agree": 4, "disagree": 0}, "on_each_pair's_order": {"agree": 5, "disagree": 0, "too_close_to_tell": 1}, "mean_difference": -1.02, "mean_absolute_difference_as_percent_of_the_mean_size": 2.8, "mean_absolute_difference_in_changes_between_members_as_percent_of_their_mean_size": 8.0}, "RPBE against r2SCAN": {"on_each_member's_sign": {"agree": 4, "disagree": 0}, "on_each_pair's_order": {"agree": 6, "disagree": 0}, "mean_difference": -8.17, "mean_absolute_difference_as_percent_of_the_mean_size": 22.4, "mean_absolute_difference_in_changes_between_members_as_percent_of_their_mean_size": 17.2}, "HSE06 against r2SCAN": {"on_each_member's_sign": {"agree": 4, "disagree": 0}, "on_each_pair's_order": {"agree": 6, "disagree": 0}, "mean_difference": 0.3, "mean_absolute_difference_as_percent_of_the_mean_size": 0.8, "mean_absolute_difference_in_changes_between_members_as_percent_of_their_mean_size": 0.0}}}, {"quantity": "the peak stress's change from the pure host's, in per cent", "methods_and_checks": ["The ideal strength is the first peak of the true stress against the engineering strain, along a path that keeps the cell's periodicity and the symmetry that the load leaves. It is an upper bound for a crystal with no defects, and real ones usually fail far below it. But where a guest's first peak comes at under 65% of the strain of the pure host's, its path is followed on, and a clearly higher peak is given in its place, unless the cell keeps a strain of over 5% along the load, or a change in energy of over 0.2 eV, once it's unloaded from there. Each functional followed its own path in VASP 6.6.1 (a patched build), but any value of HSE06's is an estimate from a single point. Earlier instabilities were tested only in the pure host. Values of this sort haven't been checked against measurements."], "members": [{"member": "1 of 8 Ga sites", "r2SCAN": 2.4, "PBEsol": 2.8, "RPBE": 3.8}, {"member": "1 of 6 Ga sites", "r2SCAN": 3.4, "PBEsol": 3.4, "RPBE": 5.2}, {"member": "1 of 4 Ga sites", "r2SCAN": 5.2, "PBEsol": 5.0, "RPBE": 7.6}, {"member": "1 of 2 Ga sites", "r2SCAN": 10.3, "PBEsol": 10.4, "RPBE": 16.2}], "agreement": {"margin": 2.0, "all methods": {"on_each_member's_sign": {"agree": 4, "disagree": 0}, "on_each_pair's_order": {"agree": 4, "disagree": 0, "too_close_to_tell": 2}}, "PBEsol against r2SCAN": {"on_each_member's_sign": {"agree": 4, "disagree": 0}, "on_each_pair's_order": {"agree": 4, "disagree": 0, "too_close_to_tell": 2}, "mean_difference": 0.075, "mean_absolute_difference_as_percent_of_the_mean_size": 3.3, "mean_absolute_difference_in_changes_between_members_as_percent_of_their_mean_size": 7.5}, "RPBE against r2SCAN": {"on_each_member's_sign": {"agree": 4, "disagree": 0}, "on_each_pair's_order": {"agree": 4, "disagree": 0, "too_close_to_tell": 2}, "mean_difference": 2.87, "mean_absolute_difference_as_percent_of_the_mean_size": 54.0, "mean_absolute_difference_in_changes_between_members_as_percent_of_their_mean_size": 55.3}}}]}